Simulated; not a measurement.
{"material": "Pm-3m TmTl(100) on P4/nmm AcOBr(001)", "family": "metals on semiconductors and insulators", "design": {"substrate": "AcOBr", "film": "TmTl", "fit": 1}, "method": "One abrupt interface between two stoichiometric slabs in vacuum, at 0 K, with the film strained to the substrate. Indices are on the axes of each space group's standard setting. Each crystal was relaxed beforehand in r²SCAN+rVV10 in VASP. The learned potential PET-MAD ranked its faces and endings, and with D3 chose the arrangement, and but for magnetic metals and some other magnets set the film's thinning and inner displacements and each slab's far face, which DFT holds as they are. r²SCAN+rVV10 in our DFT code (PAW, 480 eV, dipole correction) relaxed up to 6 Å on each side of the interface, and the same atoms of each slab alone, for up to three pairs of endings. The values are those of the pair with the highest work of separation less the cost of its two cuts, which is the potential's less what the bare slabs gain in DFT. Band edges are those of the unstrained bulk crystals in HSE06, plus any spin–orbit shift from r²SCAN in VASP, lined up by the atoms' potentials in each slab's middle, and followed to the interface along any field there.", "check_against_measurements": {"summary": "The barriers were compared with published measurements on 249 pairs, whatever face was measured and with a pair's two barriers related by its measured gap, and were 0.45 eV off for electrons and 0.53 for holes (root mean square), with the largest misses on wide gaps. Their differences between two substrates under one metal beat predicting none, though for electrons only narrowly without the gaps of over 5 eV, but those between two metals on one substrate didn't: they were 0.44 eV off against 0.38, though 70% of those measured at 0.2 eV or more had the right sign. The works were compared with those of 62 pairs, mostly from liquid drops on ceramics or glass and then raised by 28% (the median by which the solid metals' calculated surface energies exceed their liquids' measured surface tensions), and were 0.76 J/m² too high on average, most of all on nitrides, SiC and diamond, and their differences were worse than predicting none (1.04 against 0.54 J/m²). The dipole is unchecked. Where two metals' barriers were calculated to differ by 0.65 eV or more, the measured difference was typically a third of that, so a ranking of metals is the calculation's, and may not hold in real contacts. The 25 electron barriers that were calculated at 0.6 eV or less, with 1.5 eV or more for holes, were 0.5 eV too low on average. About a fifth of the library was added after this comparison: most of its magnets, ordered alloys and semimetals, every crystal of over 24 atoms, and those with Pr, Nd or a noble gas. Eleven electron barriers with those metals, seven of them Cr's, were then 0.77 eV off, or 0.43 without Cr on BN, which was 2.2 eV too low. Three more were stopped unfinished.", "properties": {"electron barrier": {"bar": "missed, with an error in a change of substrate of 0.63 eV, against a bar of 0.40 and 1.31 for predicting no change", "least_change_taken_as_resolved": "0.65 eV"}, "hole barrier": {"bar": "missed, with an error in a change of substrate of 0.80 eV, against a bar of 0.40 and 1.71 for predicting no change", "least_change_taken_as_resolved": "0.8 eV"}}, "failed": {"a barrier's change between two metals on one substrate": "an error of 0.44 eV, against a bar of 0.40 and 0.38 for predicting no change", "work of separation": "an error in a change of 1.04 J/m², against a bar of 0.45 and 0.54 for predicting no change"}}, "known_limit": "Against measurements of liquid metals on crystals with a gap, this method's works of separation did worse than predicting no change. They are those of ideal, clean faces, and can be many times the measured ones, above all on diamond, SiC and nitrides. Where our DFT code holds a lanthanide's 4f shell in the core, it uses pslibrary's PAW files with an added f projector. That projector was set by agreement with VASP, so a repeat in VASP isn't wholly independent.", "warnings": ["The 4f electrons of Tm are held in the core, as for a trivalent atom, by pslibrary's PAW files with an added f projector that was set by agreement with VASP.", "Nothing tests how far the two crystals would react in time, or whether this interface could be grown. Other faces, endings or oxygen contents can give very different values."], "substrate": {"formula": "AcOBr", "space_group": "P4/nmm", "lattice_lengths_A": [4.295, 4.295, 7.497], "face": "(001)", "cells_in_the_ending": 1, "outer_planes_before_relaxing": "Br, Ac at 1.5 Å, O₂ at 2.7 Å", "on_the_relaxed_bare_face": "each element's outermost atom lies at a depth of 0.0 Å for Br, 1.6 Å for Ac and 2.8 Å for O", "hse06_gap_eV": 5.18, "r2scan_rvv10_gap_without_spin_orbit_coupling_eV": 4.58, "spin_orbit_coupling_included": true, "bare_ionisation_energy_eV": 7.48, "bare_electron_affinity_eV": 2.29}, "film": {"formula": "TmTl", "space_group": "Pm-3m", "lattice_lengths_A": [3.707, 3.707, 3.707], "face": "(100)", "cells_in_the_ending": 1, "outer_planes_before_relaxing": "Tm, Tl at 1.9 Å", "on_the_relaxed_bare_face": "each element's outermost atom lies at a depth of 0.0 Å for Tm and 1.5 Å for Tl", "note": "The lattice lengths are the unstrained crystal's, and the bare levels the strained film's.", "bare_work_function_eV": 3.38}, "fit": "5 cells of TmTl(100) on 4 of AcOBr(001), with [02-1] along [100], in 73.8 Å² and 112 atoms; the film is strained by +3.6% and +3.6% in the plane and −6.1% along its normal", "values": {"electron_barrier_eV": 0.62, "hole_barrier_eV": 4.57, "work_of_separation_J_per_m2": 0.56, "shortest_distance_across_A": 2.81, "interface_dipole_eV": 0.47}, "standard_errors": {}, "definitions": {"electron_barrier_eV": "The substrate's conduction edge less the Fermi level.", "hole_barrier_eV": "The Fermi level less the substrate's valence edge.", "work_of_separation_J_per_m2": "The energy to part the interface into two relaxed slabs, with the film still strained.", "shortest_distance_across_A": "The shortest distance between an atom of the substrate and one of the film.", "interface_dipole_eV": "How far joining raises the film's levels against the substrate's, from where a common vacuum level puts them."}, "search": ["the learned potential PET-MAD, with D3's dispersion, relaxed 32 placings of 2 pairs of endings, and has a work of separation of 0.84 J/m² for this one", "AcOBr ends, before relaxing and in one cell of its face, in Br, Ac at 1.5 Å, O₂ at 2.7 Å", "TmTl ends, before relaxing and in one cell of its face, in Tm, Tl at 1.9 Å", "the potential has no spin, and was given Y in place of Tm"], "other_endings": ["in the same DFT with TmTl ending in Tl, Tm at 1.9 Å, which ranks 0.33 J/m² behind: electron barrier 1.67 eV, hole barrier 3.51 eV, dipole +0.28 eV and work of separation 0.24 J/m², with a bare work function of 4.24 eV for TmTl and Tl–Br nearest across (its joined cell's furthest atom, of Tm, moved 0.22 Å)"], "bonding": "shortest distance across 2.81 Å (Tm–Br, the film's atom first); contacts within 1.17 times their covalent radii and 0.7 Å of both atoms' shortest: Tm–Br 8.1 per nm² at 2.81–3.09 Å", "structure": {"cell_A": [[8.589, 0.0, 0.0], [0.0, 8.589, 0.0], [0.0, 0.0, 50.4]], "symbols": "Br Ac O O Ac Br Br Ac O O Ac Br Br Ac O O Ac Br Br Ac O O Ac Br Br Ac O O Ac Br Br Ac O O Ac Br Br Ac O O Ac Br Br Ac O O Ac Br Br Ac O O Ac Br Br Ac O O Ac Br Br Ac O O Ac Br Br Ac O O Ac Br Tl Tm Tl Tm Tl Tm Tl Tm Tl Tm Tl Tm Tl Tm Tl Tm Tl Tm Tl Tm Tl Tm Tl Tm Tl Tm Tl Tm Tl Tm Tl Tm Tl Tm Tl Tm Tl Tm Tl Tm", "substrate_atoms": 72, "positions_from_the_learned_potential_A": [[2.14, 0.01, 7.54], [0.0, 2.15, 9.1], [0.01, 0.0, 10.32], [2.15, 2.15, 10.32], [2.15, 0.0, 11.57], [0.0, 2.15, 13.03], [2.15, 0.0, 15.05], [0.0, 2.15, 16.54], [0.0, 0.0, 17.79], [2.15, 2.15, 17.79], [2.15, 0.0, 19.03], [0.0, 2.15, 20.52], [2.15, 0.0, 22.54], [8.59, 2.14, 23.98], [0.01, 0.0, 25.22], [2.15, 2.15, 25.25], [2.17, 8.59, 26.46], [0.1, 1.81, 28.22], [2.14, 4.3, 7.54], [0.0, 6.45, 9.1], [0.01, 4.3, 10.32], [2.15, 6.45, 10.32], [2.15, 4.3, 11.57], [0.0, 6.44, 13.03], [2.15, 4.29, 15.05], [0.0, 6.44, 16.54], [0.0, 4.29, 17.79], [2.15, 6.44, 17.79], [2.15, 4.29, 19.03], [0.0, 6.44, 20.52], [2.15, 4.29, 22.54], [8.59, 6.45, 23.98], [8.59, 4.28, 25.25], [2.15, 6.44, 25.22], [2.13, 4.3, 26.46], [8.58, 6.5, 27.95], [6.43, 0.01, 7.54], [4.3, 2.15, 9.1], [4.3, 0.0, 10.32], [6.45, 2.15, 10.32], [6.45, 0.0, 11.57], [4.29, 2.15, 13.03], [6.44, 0.0, 15.05], [4.29, 2.15, 16.54], [4.29, 0.0, 17.79], [6.44, 2.15, 17.79], [6.44, 0.0, 19.03], [4.29, 2.15, 20.52], [6.44, 0.0, 22.54], [4.3, 2.16, 23.98], [4.31, 0.02, 25.24], [6.45, 2.15, 25.27], [6.44, 0.0, 26.47], [4.22, 2.44, 28.2], [6.43, 4.3, 7.54], [4.3, 6.45, 9.1], [4.3, 4.3, 10.32], [6.45, 6.45, 10.32], [6.45, 4.3, 11.57], [4.29, 6.44, 13.03], [6.44, 4.29, 15.05], [4.29, 6.44, 16.54], [4.29, 4.29, 17.79], [6.44, 6.44, 17.79], [6.44, 4.29, 19.03], [4.29, 6.44, 20.52], [6.44, 4.29, 22.54], [4.3, 6.44, 23.98], [4.31, 4.29, 25.23], [6.45, 6.44, 25.24], [6.46, 4.3, 26.47], [4.31, 6.39, 27.92], [3.03, 4.68, 42.86], [3.89, 7.26, 41.22], [3.03, 4.69, 39.42], [3.89, 7.27, 37.56], [3.03, 4.69, 35.82], [3.88, 7.24, 34.01], [3.07, 4.72, 32.0], [3.94, 7.39, 30.53], [4.75, 1.25, 42.86], [5.61, 3.83, 41.22], [4.75, 1.25, 39.42], [5.61, 3.83, 37.56], [4.75, 1.25, 35.82], [5.62, 3.85, 34.0], [4.71, 1.29, 32.17], [5.63, 3.75, 30.55], [8.18, 2.96, 42.86], [0.45, 5.54, 41.22], [8.19, 2.97, 39.42], [0.45, 5.55, 37.56], [8.18, 2.97, 35.82], [0.47, 5.57, 34.0], [8.22, 2.93, 32.18], [0.4, 5.42, 30.53], [1.31, 8.12, 42.86], [2.17, 2.11, 41.22], [1.31, 8.13, 39.42], [2.17, 2.11, 37.56], [1.31, 8.12, 35.82], [2.17, 2.11, 33.99], [1.3, 8.11, 31.99], [2.16, 2.14, 30.42], [6.47, 6.4, 42.86], [7.32, 0.39, 41.22], [6.47, 6.41, 39.42], [7.32, 0.39, 37.56], [6.47, 6.41, 35.82], [7.31, 0.36, 34.0], [6.46, 6.4, 32.03], [7.31, 0.43, 30.57]], "relaxed_positions_A": [[2.14, 0.01, 7.54], [0.0, 2.15, 9.1], [0.01, 0.0, 10.32], [2.15, 2.15, 10.32], [2.15, 0.0, 11.57], [0.0, 2.15, 13.03], [2.15, 0.0, 15.05], [0.0, 2.15, 16.54], [0.0, 0.0, 17.79], [2.15, 2.15, 17.79], [2.15, 0.0, 19.03], [0.0, 2.15, 20.52], [2.15, 0.0, 22.54], [8.58, 2.14, 24.03], [0.0, -0.0, 25.27], [2.15, 2.15, 25.29], [2.16, 8.58, 26.5], [0.13, 1.83, 28.24], [2.14, 4.3, 7.54], [0.0, 6.45, 9.1], [0.01, 4.3, 10.32], [2.15, 6.45, 10.32], [2.15, 4.3, 11.57], [0.0, 6.44, 13.03], [2.15, 4.29, 15.05], [0.0, 6.44, 16.54], [0.0, 4.29, 17.79], [2.15, 6.44, 17.79], [2.15, 4.29, 19.03], [0.0, 6.44, 20.52], [2.15, 4.29, 22.54], [8.58, 6.44, 24.03], [8.58, 4.27, 25.29], [2.15, 6.44, 25.24], [2.14, 4.3, 26.51], [8.63, 6.48, 27.94], [6.43, 0.01, 7.54], [4.3, 2.15, 9.1], [4.3, 0.0, 10.32], [6.45, 2.15, 10.32], [6.45, 0.0, 11.57], [4.29, 2.15, 13.03], [6.44, 0.0, 15.05], [4.29, 2.15, 16.54], [4.29, 0.0, 17.79], [6.44, 2.15, 17.79], [6.44, 0.0, 19.03], [4.29, 2.15, 20.52], [6.44, 0.0, 22.54], [4.3, 2.15, 24.03], [4.3, 0.02, 25.29], [6.44, 2.15, 25.33], [6.44, -0.01, 26.54], [4.18, 2.44, 28.23], [6.43, 4.3, 7.54], [4.3, 6.45, 9.1], [4.3, 4.3, 10.32], [6.45, 6.45, 10.32], [6.45, 4.3, 11.57], [4.29, 6.44, 13.03], [6.44, 4.29, 15.05], [4.29, 6.44, 16.54], [4.29, 4.29, 17.79], [6.44, 6.44, 17.79], [6.44, 4.29, 19.03], [4.29, 6.44, 20.52], [6.44, 4.29, 22.54], [4.3, 6.44, 24.03], [4.29, 4.3, 25.27], [6.44, 6.44, 25.28], [6.44, 4.3, 26.54], [4.25, 6.4, 27.92], [3.03, 4.69, 42.76], [3.89, 7.27, 41.12], [3.03, 4.7, 39.32], [3.89, 7.27, 37.46], [3.03, 4.7, 35.72], [3.86, 7.27, 33.99], [2.98, 4.77, 31.98], [4.09, 7.41, 30.54], [4.75, 1.25, 42.76], [5.6, 3.83, 41.12], [4.75, 1.26, 39.32], [5.61, 3.84, 37.46], [4.75, 1.26, 35.72], [5.57, 3.86, 33.98], [4.71, 1.31, 32.2], [5.6, 3.79, 30.62], [8.18, 2.97, 42.76], [0.45, 5.55, 41.12], [8.18, 2.98, 39.32], [0.45, 5.55, 37.46], [8.18, 2.98, 35.72], [0.48, 5.56, 33.98], [8.21, 2.93, 32.2], [0.25, 5.42, 30.53], [1.31, 8.12, 42.76], [2.17, 2.11, 41.12], [1.31, 8.13, 39.32], [2.17, 2.12, 37.46], [1.31, 8.13, 35.72], [2.17, 2.12, 33.94], [1.36, 8.07, 31.98], [2.16, 2.13, 30.43], [6.47, 6.41, 42.76], [7.32, 0.4, 41.12], [6.47, 6.41, 39.32], [7.32, 0.4, 37.46], [6.46, 6.41, 35.72], [7.36, 0.37, 33.98], [6.46, 6.41, 32.18], [7.32, 0.44, 30.62]], "largest_force_eV_per_A": 0.013}, "run_times": ["structure search with the learned potential PET-MAD and D3 (112 atoms): 80 s on 16 vCPUs (Intel Xeon).", "r²SCAN+rVV10 potentials and edges of a bulk crystal in our DFT code (6 atoms): 6 s on 16 vCPUs (AMD EPYC).", "HSE06 band edges of a bulk crystal in our DFT code (6 atoms): 75 s on 16 vCPUs (AMD EPYC).", "r²SCAN+rVV10 relaxation of a slab in our DFT code, 5 runs (72 to 112 atoms): 171 to 4,160 s each on 16 vCPUs (Intel Xeon).", "r²SCAN+rVV10 single point of a slab in our DFT code, 2 runs (112 atoms): 1,015 to 1,591 s each on 60 vCPUs (AMD EPYC, Intel Xeon).", "r²SCAN+rVV10 single point of a slab in our DFT code (72 atoms): 390 s on 16 vCPUs (Intel Xeon).", "r²SCAN+rVV10 relaxation of a slab in our DFT code, 2 runs (40 atoms): 112 to 173 s each on 16 vCPUs (Intel Xeon).", "r²SCAN+rVV10 single point of a slab in our DFT code, 2 runs (40 atoms): 27 to 40 s each on 16 vCPUs (Intel Xeon)."]}